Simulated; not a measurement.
{"formula": "AcBrCl2", "space_group": "Pm", "property": "orbital make-up of the electronic states", "method": {"name": "r²SCAN+rVV10, with Löwdin's projections of the states", "program": "our DFT code", "known_error": "In our tests on 61 crystals, our DFT code and VASP agreed within 0.05 eV on a centre and 1 point on a share nine times in ten, but another choice of orbitals often changes a share by 10 to 60% of itself, and typically moves a centre by 0.1 eV, or by 0.3 for an early metal's d and 0.7 for a metal's p."}, "notes": ["Our DFT code projects the states on free atoms' orbitals, made orthogonal by Löwdin's method, and our own script averages over energy, so counts and shares are approximate.", "A shell's centre is the mean energy of the middle 80% of its filled states, over all its element's atoms, and its marks are the means around their 10% and 90% points. Its count includes its share of the bonds, so a formally empty shell has one too.", "Energies are from the valence-band top, and states are counted down to −12 eV, or −17 for Ac 6d, Br 4p and Cl 3p. A shell may have gaps between its marks, so its centre is a mean and needn't be a level. Weight in a distant band can pull a mark far out, and the centre too.", "The shares of the highest filled and the lowest empty state are means over any states that are degenerate with them. Those within 0.3 eV can differ, since a flatter band nearby can outweigh that state.", "The rest of the states lies in shells that aren't named, such as most elements' outer s, or in no orbital, as between the atoms. Most metals' empty p shells aren't projected on, so their neighbours' counts and shares take in part of that weight.", "The d shell of Ac is wide enough to take in part of the neighbours' states, so its weight in the filled states can be too high.", "The f shell of Ac is empty in the free atom, so its count is mixed in from other states, and its weight in the filled states depends much on the projection.", "r²SCAN puts the empty f levels of Ac too low, so their share of the lowest empty states can be too high.", "These states are calculated without spin–orbit coupling, which would split Br 4p.", "The remaining notes are on the crystal's structure and ground state.", "The gap of a halide in r²SCAN+rVV10 is typically 25 to 35% too narrow, by our tests.", "With spin–orbit coupling a gap in r²SCAN+rVV10 is usually too narrow, so it needn't be nearer the real one than the gap without."], "values": {"filled_shells": {"Ac 6d": {"electrons_per_atom": 1.6, "centre_eV": null, "lower_mark_eV": null, "upper_mark_eV": -0.8}, "Ac 5f": {"electrons_per_atom": 0.4, "centre_eV": -1.46, "lower_mark_eV": -2.7, "upper_mark_eV": -0.4}, "Br 4p": {"electrons_per_atom": 5.3, "centre_eV": -0.96, "lower_mark_eV": -2.4, "upper_mark_eV": -0.2}, "Cl 3p": {"electrons_per_atom": 5.4, "centre_eV": -1.65, "lower_mark_eV": -2.8, "upper_mark_eV": -0.5}}, "shares_within_0.3_eV_of_the_valence_band_top_percent": {"Br 4p": 57, "Cl 3p": 39, "Ac 6d": 2, "Ac 5f": 1, "the rest": 2}, "shares_within_0.3_eV_of_the_conduction_band_bottom_percent": {"Ac 6d": 65, "Ac 5f": 10, "Cl 3p": 4, "Br 4p": 4, "the rest": 16}, "shares_of_the_highest_filled_state_percent": {"Br 4p": 54, "Cl 3p": 42, "Ac 6d": 2, "the rest": 2}, "shares_of_the_lowest_empty_state_percent": {"Ac 6d": 63, "Ac 5f": 10, "Cl 3p": 4, "Br 4p": 4, "the rest": 19}}, "structure": {"cell": {"a": 7.657, "b": 4.6, "c": 7.76, "beta": 118.53}, "sites": [["Ac", "1a", 0, 0, 0], ["Ac", "1b", 0.331, 0.5, 0.6649], ["Br", "1a", 0.0221, 0, 0.416], ["Br", "1a", 0.5833, 0, 0.6062], ["Cl", "1a", 0.3641, 0, 0.9382], ["Cl", "1b", 0.2642, 0.5, 0.2416], ["Cl", "1b", 0.7424, 0.5, 0.0154], ["Cl", "1b", 0.9809, 0.5, 0.7382]], "relaxed_in": "r²SCAN+rVV10", "starting_structure": "a guess, made by putting other elements into another crystal's structure, and relaxing or resizing it with learned potentials"}, "ground_state": {"method": "r²SCAN+rVV10", "program": "our DFT code", "energy_above_hull_meV_per_atom": 2, "magnetic_order": "none"}, "notes_on_the_results": {"notes": ["Part of Ac 6d lies far down, among the s bands, which pull its lower mark down to −14.0 eV, and can pull its centre too, which comes out at −4.17 eV, so neither is given as a value."]}, "run_times": {"this_property": ["Our DFT code, r²SCAN+rVV10 single point with density of states (8 atoms, 96 k-points, 864-point k-mesh for the density of states): 90 s on 16 vCPUs (Intel Xeon)."]}}